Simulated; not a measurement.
{"formula": "MgMnSe2", "space_group": "Pna2_1", "property": "orbital make-up of the electronic states", "method": {"name": "r²SCAN+rVV10, with Löwdin's projections of the states", "program": "our DFT code", "known_error": "In our tests on 61 crystals, our DFT code and VASP agreed within 0.05 eV on a centre and 1 point on a share nine times in ten, but another choice of orbitals often changes a share by 10 to 60% of itself, and typically moves a centre by 0.1 eV, or by 0.3 for an early metal's d and 0.7 for a metal's p."}, "notes": ["Our DFT code projects the states on free atoms' orbitals, made orthogonal by Löwdin's method, and our own script averages over energy, so counts and shares are approximate.", "A shell's centre is the mean energy of the middle 80% of its filled states, over all its element's atoms, and its marks are the means around their 10% and 90% points. Its count includes its share of the bonds, so a formally empty shell has one too.", "Energies are from the valence-band top, and states are counted down to −12 eV, or −17 for Se 4p. A shell may have gaps between its marks, so its centre is a mean and needn't be a level. Weight in a distant band can pull a mark far out, and the centre too.", "The shares of the highest filled and the lowest empty state are means over any states that are degenerate with them. Those within 0.3 eV can differ, since a flatter band nearby can outweigh that state.", "The rest of the states lies in shells that aren't named, such as most elements' outer s, or in no orbital, as between the atoms. At the lowest empty state it is so large that the named shells are a poor description. Most metals' empty p shells aren't projected on, so their neighbours' counts and shares take in part of that weight.", "These states are calculated without spin–orbit coupling, which would split Se 4p.", "The remaining notes are on the crystal's structure and ground state.", "Without a U, the gap in r²SCAN+rVV10 of a compound with moments on an open d shell can be several times too narrow.", "r²SCAN+rVV10 can choose the wrong magnetic order, or give one to a crystal that really has none."], "structure": {"cell": {"a": 7.206, "b": 8.333, "c": 6.767}, "sites": [["Mg", "4a", 0.0847, 0.1244, 0], ["Mn", "4a", 0.082, 0.6255, -0.001], ["Se", "4a", 0.0801, 0.6227, 0.6258], ["Se", "4a", 0.0864, 0.1274, 0.6199]], "relaxed_in": "r²SCAN+rVV10", "starting_structure": "a guess, made by putting other elements into another crystal's structure, and relaxing or resizing it with learned potentials"}, "values": {"filled_shells": {"Mn 3d": {"electrons_per_atom": 5.3, "centre_eV": -2.12, "lower_mark_eV": -3.3, "upper_mark_eV": -0.4}, "Se 4p": {"electrons_per_atom": 5.3, "centre_eV": -2.07, "lower_mark_eV": -3.6, "upper_mark_eV": -0.4}}, "shares_within_0.3_eV_of_the_valence_band_top_percent": {"Se 4p": 64, "Mn 3d": 32, "the rest": 4}, "shares_within_0.3_eV_of_the_conduction_band_bottom_percent": {"Mn 3d": 72, "Se 4p": 3, "the rest": 25}, "shares_of_the_highest_filled_state_percent": {"Se 4p": 70, "Mn 3d": 27, "the rest": 3}, "shares_of_the_lowest_empty_state_percent": {"Mn 3d": 3, "Se 4p": 1, "the rest": 96}}, "ground_state": {"method": "r²SCAN+rVV10", "program": "our DFT code", "energy_above_hull_meV_per_atom": 28, "magnetic_order": "antiferromagnetic"}, "run_times": {"this_property": ["Our DFT code, r²SCAN+rVV10 single point with density of states (16 atoms, 48 k-points, 448-point k-mesh for the density of states, spin-polarised): 2.7 min on 16 vCPUs (AMD EPYC)."]}}